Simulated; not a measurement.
{"material": "Pna2₁ ZnGeN₂(010) on F-43m ZnS(100)", "family": "junctions of semiconductors and insulators", "design": {"substrate": "ZnS", "film": "ZnGeN2", "fit": 1}, "method": "One abrupt interface between two stoichiometric slabs in vacuum, at 0 K, with the film strained to the substrate. Indices are on the axes of each space group's standard setting. Each crystal was relaxed beforehand in r²SCAN+rVV10 in VASP. The learned potential PET-MAD ranked its faces and endings, and with D3 chose the arrangement, and but for magnetic metals and some other magnets set the film's thinning and inner displacements and each slab's far face, which DFT holds as they are. r²SCAN+rVV10 in our DFT code (PAW, 480 eV, dipole correction) relaxed up to 6 Å on each side of the interface, and the same atoms of each slab alone, for up to three pairs of endings. The values are those of the pair with the highest work of separation less the cost of its two cuts, which is the potential's less what the bare slabs gain in DFT. Band edges are those of the unstrained bulk crystals in HSE06, plus any spin–orbit shift from r²SCAN in VASP, lined up by the atoms' potentials in each slab's middle, and followed to the interface along any field there.", "check_against_measurements": {"summary": "The valence offsets were compared with published measurements on 103 pairs, whatever face was measured, and the conduction offsets on 40, many of them derived from measured gaps. They were 0.91 and 0.93 eV off (root mean square). Half of the valence offsets were within 0.38 eV, but 19 missed by over 1 eV, and the worst by 3.9 eV. Sorted afterwards, those with a face that is said to be made neutral by a partly filled plane, or with a warning of a field, did no better than predicting no change, and those with a gap of over 6 eV were about 1.2 eV off. The work and the dipole are unchecked. About a fifth of the library was added after this comparison: most of its magnets, ordered alloys and semimetals, every crystal of over 24 atoms, and those with Pr, Nd or a noble gas.", "properties": {"valence offset": {"bar": "missed, with a mean error in a change of 0.92 eV, against a bar of 0.35 and 1.76 for predicting no change", "least_change_taken_as_resolved": "0.95 eV"}, "conduction offset": {"bar": "missed, with a mean error in a change of 0.70 eV, against a bar of 0.35 and 1.42 for predicting no change", "least_change_taken_as_resolved": "0.95 eV"}}}, "known_limit": "Our DFT code often warns that a k-mesh, which is shifted off Γ, lacks the crystal's symmetry. For 107 bulk crystals with that warning, the HSE06 gaps were within 0.1 eV of VASP's. Its effect on the slabs is untested.", "warnings": ["Nothing tests how far the two crystals would react in time, or whether this interface could be grown. Other faces, endings or oxygen contents can give very different values."], "caution": "Some of these results are doubtful; see the notes after them.", "substrate": {"formula": "ZnS", "space_group": "F-43m", "lattice_lengths_A": [5.37, 5.37, 5.37], "face": "(100)", "cells_in_the_ending": 2, "outer_planes_before_relaxing": "Zn, S₂ at 1.3 Å, Zn₂ at 2.7 Å", "on_the_relaxed_bare_face": "each element's outermost atom lies at a depth of 0.0 Å for Zn and 0.2 Å for S", "hse06_gap_eV": 3.4, "r2scan_rvv10_gap_without_spin_orbit_coupling_eV": 2.7, "spin_orbit_coupling_included": true, "bare_ionisation_energy_eV": 6.3, "bare_electron_affinity_eV": 2.89}, "film": {"formula": "ZnGeN2", "space_group": "Pna2_1", "lattice_lengths_A": [5.439, 6.42, 5.182], "face": "(010)", "cells_in_the_ending": 1, "outer_planes_before_relaxing": "ZnGeN₂, ZnGeN₂ at 1.7 Å", "on_the_relaxed_bare_face": "each element's outermost atom lies at a depth of 0.0 Å for N, 0.3 Å for Zn and 0.4 Å for Ge", "note": "The lattice lengths are the unstrained crystal's, and the bare levels the strained film's.", "hse06_gap_eV": 3.26, "r2scan_rvv10_gap_without_spin_orbit_coupling_eV": 2.27, "spin_orbit_coupling_included": true, "bare_ionisation_energy_eV": 6.94, "bare_electron_affinity_eV": 3.68}, "fit": "1 cell of ZnGeN₂(010) on 2 of ZnS(100), with [100] along [001], in 28.8 Å² and 76 atoms; the film is strained by +3.6% and −1.3% in the plane and −0.4% along its normal", "values": {"valence_offset_eV": 0.17, "conduction_offset_eV": 0.03, "work_of_separation_J_per_m2": 1.67, "shortest_distance_across_A": 1.89, "interface_dipole_eV": 0.81, "alignment": "between types I and II, as the two conduction edges are nearly level"}, "standard_errors": {"work_of_separation_J_per_m2": 0.02, "valence_offset_eV": 0.07, "conduction_offset_eV": 0.07, "interface_dipole_eV": 0.05, "shortest_distance_across_A": 0.01}, "definitions": {"valence_offset_eV": "The film's valence edge less the substrate's.", "conduction_offset_eV": "The film's conduction edge less the substrate's.", "work_of_separation_J_per_m2": "The energy to part the interface into two relaxed slabs, with the film still strained.", "shortest_distance_across_A": "The shortest distance between an atom of the substrate and one of the film.", "interface_dipole_eV": "How far joining raises the film's levels against the substrate's, from where a common vacuum level puts them.", "standard_errors": "Rough allowances for tied endings, a field in a slab, charge in r²SCAN's bands or a semimetal's gap on the k-mesh. They aren't statistical, and leave out the method's own error."}, "search": ["the learned potential PET-MAD, with D3's dispersion, relaxed 64 placings of 4 pairs of endings, and has a work of separation of 1.69 J/m² for this one", "ZnS(100) is made neutral by a partly filled outer plane, and ends, before relaxing and in 2 cells of its face, in Zn, S₂ at 1.3 Å, Zn₂ at 2.7 Å", "ZnGeN₂ ends, before relaxing and in one cell of its face, in ZnGeN₂, ZnGeN₂ at 1.7 Å"], "other_endings": ["in the same DFT with ZnGeN₂ ending in another arrangement of the same planes, which ranks 0.01 J/m² behind: valence offset +0.02 eV, conduction offset −0.12 eV, dipole +0.71 eV and work of separation 1.63 J/m², with a bare ionisation energy of 6.98 eV for ZnGeN₂ and N–Zn nearest across (its joined cell's furthest atom, of Zn, moved 0.96 Å)", "in the same DFT with ZnS ending in S, Zn₂ at 1.3 Å, S₂ at 2.7 Å, which ranks 0.61 J/m² behind: valence offset +0.18 eV, conduction offset +0.04 eV, dipole −0.96 eV and work of separation 1.36 J/m², with a bare ionisation energy of 8.08 eV for ZnS and N–Zn nearest across (its joined cell's furthest atom, of Zn, moved 1.32 Å; less sure, for a rearranged joined cell)", "another pair of endings ties with the first, in this ranking or in the potential's alone, so its values could have come first"], "bonding": "shortest distance across 1.89 Å (N–Zn, the film's atom first); contacts within 1.17 times their covalent radii and 0.7 Å of both atoms' shortest: N–Zn 3.5 per nm² at 1.89 Å, Ge–S 3.5 per nm² at 2.39 Å, Zn–S 3.5 per nm² at 2.54 Å", "structure": {"cell_A": [[3.798, 3.798, 0.0], [-3.798, 3.798, 0.0], [0.0, 0.0, 50.4]], "symbols": "Zn S S Zn Zn S S Zn Zn S S Zn Zn S S Zn Zn S S Zn Zn S S Zn Zn S S Zn N Zn Ge N N Ge Zn N N Zn Ge N N Ge Zn N N Zn Ge N N Ge Zn N N Zn Ge N N Ge Zn N N Zn Ge N N Ge Zn N N Zn Ge N N Ge Zn N", "substrate_atoms": 28, "positions_from_the_learned_potential_A": [[1.89, 1.9, 7.11], [-0.21, 1.9, 7.31], [0.2, 5.7, 7.3], [3.8, 3.8, 8.69], [-0.0, 3.8, 8.69], [1.9, 3.78, 10.04], [-1.9, 3.82, 10.04], [1.9, 1.9, 11.4], [-1.9, 1.9, 11.38], [-0.0, 1.9, 12.73], [0.0, 5.7, 12.73], [-3.8, 3.8, 14.07], [0.0, 3.8, 14.07], [1.9, 3.8, 15.41], [-1.9, 3.8, 15.41], [1.9, 1.9, 16.75], [-1.9, 1.9, 16.75], [0.0, 1.9, 18.1], [0.0, 5.7, 18.1], [-3.76, 3.8, 19.43], [-0.03, 3.8, 19.43], [1.9, 3.8, 20.73], [-1.9, 3.77, 20.83], [1.92, 1.95, 22.08], [1.86, 5.59, 22.15], [0.03, 1.98, 23.48], [-0.02, 5.83, 23.44], [-0.85, 3.93, 24.25], [0.18, 2.28, 43.29], [2.0, 2.8, 42.99], [-0.84, 3.63, 42.91], [-0.32, 5.36, 43.07], [-2.22, 3.45, 41.71], [0.79, 5.58, 41.6], [0.15, 1.13, 41.66], [2.07, 4.19, 41.5], [-0.31, 5.61, 40.08], [-1.07, 3.71, 39.94], [2.1, 3.09, 39.98], [0.43, 2.26, 39.9], [2.33, 4.18, 38.49], [0.2, 1.2, 38.39], [0.8, 5.6, 38.4], [-2.22, 3.7, 38.3], [0.17, 2.3, 36.89], [2.07, 3.07, 36.79], [-1.12, 3.68, 36.8], [-0.3, 5.35, 36.7], [-2.2, 3.45, 35.29], [0.78, 5.58, 35.19], [0.17, 1.17, 35.2], [2.07, 4.2, 35.1], [-0.33, 5.6, 33.69], [-1.1, 3.7, 33.59], [2.09, 3.1, 33.6], [0.43, 2.28, 33.5], [2.33, 4.18, 32.09], [0.2, 1.2, 31.99], [0.8, 5.6, 32.0], [-2.22, 3.7, 31.9], [0.17, 2.3, 30.49], [2.07, 3.07, 30.4], [-1.12, 3.68, 30.41], [-0.3, 5.35, 30.31], [-2.2, 3.45, 28.91], [0.79, 5.58, 28.81], [0.16, 1.17, 28.8], [2.07, 4.19, 28.73], [-0.31, 5.62, 27.3], [-1.06, 3.72, 27.24], [2.1, 3.1, 27.2], [0.43, 2.29, 27.06], [2.31, 4.2, 25.75], [0.2, 1.05, 25.67], [0.99, 5.66, 25.73], [-2.17, 3.73, 25.59]], "relaxed_positions_A": [[1.89, 1.9, 7.11], [-0.21, 1.9, 7.31], [0.2, 5.7, 7.3], [3.8, 3.8, 8.69], [-0.0, 3.8, 8.69], [1.9, 3.78, 10.04], [-1.9, 3.82, 10.04], [1.9, 1.9, 11.4], [-1.9, 1.9, 11.38], [0.0, 1.9, 12.73], [0.0, 5.7, 12.73], [-3.8, 3.8, 14.07], [0.0, 3.8, 14.07], [1.9, 3.8, 15.41], [-1.9, 3.8, 15.41], [1.9, 1.9, 16.75], [-1.9, 1.9, 16.75], [0.0, 1.9, 18.1], [0.0, 5.7, 18.1], [-3.76, 3.8, 19.44], [-0.04, 3.8, 19.44], [1.9, 3.79, 20.72], [-1.9, 3.77, 20.82], [1.91, 1.95, 22.09], [1.85, 5.58, 22.16], [0.03, 1.99, 23.48], [-0.02, 5.84, 23.43], [-0.84, 3.95, 24.26], [0.18, 2.28, 43.3], [2.0, 2.8, 43.0], [-0.84, 3.64, 42.92], [-0.32, 5.36, 43.08], [-2.22, 3.45, 41.72], [0.79, 5.58, 41.61], [0.14, 1.13, 41.67], [2.07, 4.19, 41.51], [-0.31, 5.61, 40.09], [-1.08, 3.71, 39.95], [2.09, 3.1, 39.99], [0.43, 2.27, 39.91], [2.32, 4.18, 38.5], [0.19, 1.2, 38.4], [0.8, 5.61, 38.41], [-2.23, 3.7, 38.31], [0.17, 2.3, 36.9], [2.07, 3.07, 36.8], [-1.12, 3.68, 36.81], [-0.3, 5.35, 36.71], [-2.2, 3.45, 35.3], [0.77, 5.58, 35.2], [0.17, 1.17, 35.21], [2.07, 4.2, 35.11], [-0.33, 5.6, 33.7], [-1.1, 3.71, 33.6], [2.09, 3.1, 33.61], [0.43, 2.28, 33.51], [2.32, 4.18, 32.1], [0.19, 1.2, 32.0], [0.8, 5.61, 32.01], [-2.23, 3.7, 31.91], [0.17, 2.3, 30.5], [2.07, 3.07, 30.41], [-1.12, 3.69, 30.42], [-0.3, 5.35, 30.32], [-2.2, 3.46, 28.92], [0.78, 5.58, 28.82], [0.16, 1.17, 28.81], [2.06, 4.19, 28.73], [-0.31, 5.62, 27.31], [-1.05, 3.73, 27.25], [2.09, 3.11, 27.2], [0.43, 2.29, 27.06], [2.31, 4.2, 25.76], [0.2, 1.06, 25.67], [0.99, 5.67, 25.75], [-2.17, 3.73, 25.59]], "largest_force_eV_per_A": 0.028}, "notes_on_the_results": {"warnings": ["ZnS's bare levels, and so the dipole, are those of its partly filled plane, and may be far from a real surface's. So may the line-up, where the crystals hardly bond."]}, "run_times": ["structure search with the learned potential PET-MAD and D3 (76 atoms): 333 s on 16 vCPUs (Intel Xeon).", "r²SCAN+rVV10 potentials and edges of a bulk crystal in our DFT code, 2 runs (2 to 16 atoms): 4 to 10 s each on 16 vCPUs (AMD EPYC).", "HSE06 band edges of a bulk crystal in our DFT code, 2 runs (2 to 16 atoms): 9 to 16 s each on 16 vCPUs (AMD EPYC, Intel Xeon).", "r²SCAN+rVV10 relaxation of a slab in our DFT code, 7 runs (28 to 76 atoms): 30 to 116 s each on 16 vCPUs (AMD EPYC, Intel Xeon).", "r²SCAN+rVV10 single point of a slab in our DFT code, 7 runs (28 to 76 atoms): 10 to 59 s each on 16 vCPUs (AMD EPYC, Intel Xeon)."]}